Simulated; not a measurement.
{"formula": "YIrSn3", "space_group": "I4mm", "property": "orbital make-up of the electronic states", "method": {"name": "r²SCAN, with Löwdin's projections of the states", "program": "our DFT code", "known_error": "In our tests on 61 crystals, our DFT code and VASP agreed within 0.05 eV on a centre and 1 point on a share nine times in ten, but another choice of orbitals often changes a share by 10 to 60% of itself, and typically moves a centre by 0.1 eV, or by 0.3 for an early metal's d and 0.7 for a metal's p."}, "notes": ["Our DFT code projects the states on free atoms' orbitals, made orthogonal by Löwdin's method, and our own script averages over energy, so counts and shares are approximate.", "A shell's centre is the mean energy of the middle 80% of its filled states, over all its element's atoms, and its marks are the means around their 10% and 90% points. Its count includes its share of the bonds, so a formally empty shell has one too.", "Energies are from the Fermi level, and states are counted down to −12 eV, or −17 for Y 4d, Sn 5s and Sn 5p. A shell may have gaps between its marks, so its centre is a mean and needn't be a level. Weight in a distant band can pull a mark far out, and the centre too.", "Densities of states are of both spins, and are converged to about 5%, except beside narrow peaks and in dips. Those at the Fermi level are averaged over about 0.1 eV, so beside a steep edge they take in its tail.", "The rest of the states lies in shells that aren't named, such as most elements' outer s, or in no orbital, as between the atoms. Most metals' empty p shells aren't projected on, so their neighbours' counts and shares take in part of that weight.", "The d shell of Y is wide enough to take in part of the neighbours' states, so its weight in the filled states and at the Fermi level can be too high.", "These states are calculated without spin–orbit coupling, which would split Ir 5d and Sn 5p."], "structure": {"cell": {"a": 4.742, "c": 10.924}, "sites": [["Y", "2a", 0, 0, 0], ["Ir", "2a", 0, 0, 0.324], ["Sn", "2a", 0, 0, 0.5544], ["Sn", "4b", 0, 0.5, 0.2287]], "relaxed_in": "r²SCAN", "starting_structure": "a guess, made by putting other elements into a known structure and scaling its cell"}, "values": {"filled_shells": {"Y 4d": {"electrons_per_atom": 2.0, "centre_eV": -2.55, "lower_mark_eV": -7.3, "upper_mark_eV": -0.6}, "Ir 5d": {"electrons_per_atom": 8.2, "centre_eV": -3.24, "lower_mark_eV": -5.1, "upper_mark_eV": -1.5}, "Sn 5s": {"electrons_per_atom": 1.4, "centre_eV": -7.87, "lower_mark_eV": -10.6, "upper_mark_eV": -2.8}, "Sn 5p": {"electrons_per_atom": 2.7, "centre_eV": -3.7, "lower_mark_eV": -8.0, "upper_mark_eV": -1.1}}, "states_at_the_fermi_level_per_eV_per_atom": 0.27, "mean_states_per_eV_per_atom_in_ranges_from_the_fermi_level": {"−1.5 to 0 eV": 0.41, "−0.3 to 0 eV": 0.28, "0 to 0.3 eV": 0.29, "0 to 1.5 eV": 0.56}, "shares_at_the_fermi_level_percent": {"Sn 5p": 40, "Y 4d": 25, "Ir 5d": 20, "Sn 5s": 9, "the rest": 6}, "states_at_the_fermi_level_per_eV_per_atom_of_its_element": {"Y 4d": 0.33, "Ir 5d": 0.27, "Sn 5s": 0.04, "Sn 5p": 0.18}}, "ground_state": {"method": "r²SCAN", "program": "our DFT code", "energy_above_hull_meV_per_atom": 209, "magnetic_order": "none"}, "notes_on_the_results": {"notes": ["Within 1.5 eV of the Fermi level the density of states, per eV and atom and averaged over about 0.1 eV, is highest (1.00) at +1.30 eV. Within 1.5 eV of the Fermi level it is lowest (0.26) at +0.05 eV."]}, "run_times": {"this_property": ["Our DFT code, r²SCAN single point with density of states (5 atoms, 8×8×8 k-mesh, 15×15×15 k-mesh for the density of states): 48 s on 4 vCPUs (AMD EPYC)."]}}